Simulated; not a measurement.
{"property": "energy of slip along a plane", "host": "ZnS", "host_structure": "zinc-blende", "slip": "slip by 1/2[1 -1 0] on (1 1 1), in the shuffle set", "condition": "2×10²⁰ free holes per cm³", "series": ["The slip by 1/2[1 -1 0] on (1 1 1), in the shuffle set in zinc-blende ZnS, by free carriers"], "definition": "It's the generalised stacking-fault energy: the excess over the perfect crystal, for each unit of area, as the crystal above a plane slips on that below. Its highest value is the unstable fault energy, and isn't a dislocation's Peierls barrier. On the straight path the atoms and the cell relax only along the normal. Its second half mirrors its first. On the free path they also relax sideways, at right angles to the vector. No atom relaxes along the vector, and the plane keeps its smallest cell, so a lower route may exist. The carriers have a uniform background of opposite charge in place of dopants, in the neutral crystal's lattice. The smearing weakens their binding, and a deep level can draw only on the carriers of this short cell.", "method": "r²SCAN, with plane waves and PAW, in a leaning periodic cell of 14 atoms with no vacuum, and one slip plane in its 22 Å. The learned potential PET-MAD mapped 143 shifts, up to 1.3 Å to either side of the straight path, in the unstrained neutral crystal. Its lowest route gave the free path's starts. The plane waves faded out smoothly about a cutoff of 360 eV, with Gaussian smearing of 0.1 eV, and energies are taken to zero width. It was relaxed on 10×10×1 k-points, and its energy is on 21×21×2. The DFT code's search for lower electronic states ran on each final structure, and included magnetic ones. HSE06, PBEsol and LDA repeated the highest points as single points on r²SCAN's structures, at 300, 300 and 300 eV. The structures were scaled by 0.994 for PBEsol and 0.983 for LDA, which brings the pure host to that functional's own volume. HSE06 took the coarser mesh, and its energies add r²SCAN's change from that to the finer one. There is no spin–orbit coupling, and no vibration or temperature. Neighbours are listed out to 2.85 Å, or to 1.22 times the nearest one's distance if that is more.", "known_errors": "The energy of slip hasn't been checked against measurements. Cells half as long again moved six curves' tops by 0.3% on average. A search on a wider grid, with about four times the points, found no lower unbroken path for any of 20 curves drawn at random. The effect of strain or of carriers hasn't been checked against measurements.", "geometry_r2SCAN": {"vector_in_the_printed_cells_ang": [1.906, -3.301, 0.0], "its_length_ang": 3.812, "gap_between_the_atomic_planes_ang": 2.334}, "straight_path": {"highest_energy_mJ_per_m2": {"r2SCAN": 977, "HSE06": 947, "PBEsol": 933, "LDA": 992}, "agreement": "The methods agree on the sign. They span 59, or 6% of their mean size.", "its_share_of_the_vector": 0.5, "steepest_slope_r2SCAN_GPa": 8.6, "curve_r2SCAN": {"share_of_the_vector": [0.071, 0.143, 0.214, 0.286, 0.357, 0.429, 0.5], "energy_mJ_per_m2": [31.2, 124, 279, 488, 719, 906, 977], "restoring_stress_GPa": [2.27, 4.57, 6.8, 8.39, 8.14, 5.02, 0.0], "expansion_along_the_normal_ang": [0.0, -0.01, -0.02, -0.02, 0.0, 0.03, 0.06], "shortest_distance_across_the_plane_ang": ["Zn–S 2.34", "Zn–S 2.36", "Zn–S 2.41", "Zn–S 2.49", "Zn–S 2.62", "Zn–S 2.80", "Zn–S 2.99"]}, "at_the_highest_point_r2SCAN": {"on_the_coarser_mesh_mJ_per_m2": 976, "nearest_inequivalent_atoms": [{"element": "Zn", "height_ang": -4.3, "neighbours_ang": "3 S at 2.330, 1 S at 2.351", "bader_charge_e": 0.97}, {"element": "S", "height_ang": -1.95, "neighbours_ang": "3 Zn at 2.341, 1 Zn at 2.351", "bader_charge_e": -0.94}, {"element": "Zn", "height_ang": -1.15, "neighbours_ang": "3 S at 2.341", "bader_charge_e": 1.01}, {"element": "S", "height_ang": 1.15, "neighbours_ang": "3 Zn at 2.356", "bader_charge_e": -1.01}, {"element": "Zn", "height_ang": 1.99, "neighbours_ang": "1 S at 2.335, 3 S at 2.356", "bader_charge_e": 0.96}, {"element": "S", "height_ang": 4.33, "neighbours_ang": "4 Zn at 2.333", "bader_charge_e": -0.96}], "cell_ang": [[3.812, 0.0, 0.0], [1.906, 3.301, 0.0], [-0.953, -0.55, 21.84]], "atoms_ang": ["S 0.000 0.000 1.141", "Zn 1.906 1.100 1.908", "S 1.906 1.100 4.254", "Zn 3.812 2.201 5.018", "S 3.812 2.201 7.369", "Zn 0.000 0.000 8.169", "S 2.859 1.650 10.468", "Zn 4.764 2.751 11.310", "S 4.764 2.751 13.645", "Zn 0.953 0.550 14.416", "S 0.953 0.550 16.756", "Zn 2.859 1.650 17.530", "S 2.859 1.650 19.869", "Zn 4.764 2.751 20.639"]}}, "free_path": {"highest_energy_mJ_per_m2": {"r2SCAN": 849, "HSE06": 834, "PBEsol": 816, "LDA": 868}, "agreement": "The methods agree on the sign. They span 52, or 6% of their mean size.", "its_share_of_the_vector": 0.5, "curve_r2SCAN": {"share_of_the_vector": [0.071, 0.143, 0.214, 0.286, 0.357, 0.429, 0.5, 0.571, 0.643, 0.714, 0.786, 0.857, 0.929], "energy_mJ_per_m2": [31.1, 122, 270, 458, 653, 798, 849, 798, 653, 458, 270, 122, 31.1], "restoring_stress_GPa": [2.25, 4.43, 6.32, 7.35, 6.59, 3.73, 0.0, -3.73, -6.59, -7.35, -6.32, -4.43, -2.25], "expansion_along_the_normal_ang": [0.0, -0.01, -0.03, -0.04, -0.06, -0.07, -0.08, -0.07, -0.06, -0.04, -0.03, -0.01, 0.0], "move_to_the_side_ang": [-0.02, -0.07, -0.14, -0.25, -0.41, -0.57, -0.66, -0.57, -0.41, -0.25, -0.14, -0.07, -0.02], "shortest_distance_across_the_plane_ang": ["Zn–S 2.34", "Zn–S 2.36", "Zn–S 2.41", "Zn–S 2.48", "Zn–S 2.60", "Zn–S 2.77", "Zn–S 2.96", "Zn–S 2.77", "Zn–S 2.60", "Zn–S 2.48", "Zn–S 2.41", "Zn–S 2.36", "Zn–S 2.34"]}, "at_the_highest_point_r2SCAN": {"on_the_coarser_mesh_mJ_per_m2": 848, "nearest_inequivalent_atoms": [{"element": "Zn", "height_ang": -4.21, "neighbours_ang": "3 S at 2.330, 1 S at 2.346", "bader_charge_e": 0.97}, {"element": "S", "height_ang": -1.87, "neighbours_ang": "1 Zn at 2.308, 3 Zn at 2.348", "bader_charge_e": -0.94}, {"element": "Zn", "height_ang": -1.09, "neighbours_ang": "1 S at 2.308, 2 S at 2.349", "bader_charge_e": 1.02}, {"element": "S", "height_ang": 1.09, "neighbours_ang": "1 Zn at 2.334, 2 Zn at 2.375", "bader_charge_e": -1.03}, {"element": "Zn", "height_ang": 1.94, "neighbours_ang": "2 S at 2.333, 2 S at 2.375", "bader_charge_e": 0.96}, {"element": "S", "height_ang": 4.28, "neighbours_ang": "4 Zn at 2.333", "bader_charge_e": -0.96}], "cell_ang": [[3.812, 0.0, 0.0], [1.906, 3.301, 0.0], [-1.526, -0.881, 21.706]], "atoms_ang": ["S 0.071 0.041 1.216", "Zn 1.977 1.141 1.986", "S 1.980 1.143 4.328", "Zn 3.888 2.245 5.096", "S 3.840 2.217 7.441", "Zn 0.004 0.002 8.221", "S 2.342 1.352 10.399", "Zn 4.223 2.438 11.254", "S 4.266 2.463 13.587", "Zn 0.455 0.263 14.359", "S 0.453 0.261 16.697", "Zn 2.359 1.362 17.473", "S 2.358 1.361 19.810", "Zn 4.264 2.462 20.583"]}}, "perfect_crystal_r2SCAN": {"space_group": "F-43m (216)", "unstrained_cell_to_which_the_indices_refer": {"a_ang": 5.39, "b_ang": 5.39, "c_ang": 5.39, "alpha": 90.0, "beta": 90.0, "gamma": 90.0}, "bulk_modulus_at_fixed_shape_and_sites_GPa": 79, "unstrained_gap_eV": 2.71, "atoms": [{"element": "S", "neighbours_ang": "4 Zn at 2.334", "bader_charge_e": -0.96}, {"element": "Zn", "neighbours_ang": "4 S at 2.334", "bader_charge_e": 0.97}]}, "run_times": ["r²SCAN relaxation of the perfect crystal, in the DFT code (2 atoms): 7 s on 8 vCPUs (AMD EPYC).", "a search of paths of slip on the learned potential PET-MAD (8 atoms): 25 s on 16 vCPUs (AMD EPYC).", "r²SCAN single points of the perfect crystal, in the DFT code (14 atoms): 88 s on 8 vCPUs (AMD EPYC).", "r²SCAN relaxations and single points along a slip, in the DFT code, 3 runs (14 atoms): 134 to 2,140 s each on 16 vCPUs (AMD EPYC 9755, Intel Xeon 6975P-C, Intel Xeon Platinum 8375C).", "HSE06 single points on r²SCAN's structures, in the DFT code (14 atoms): 304 s on 16 vCPUs (Intel Xeon Platinum 8259CL).", "PBEsol search for the perfect crystal's volume, in the DFT code (2 atoms): 4 s on 8 vCPUs (AMD EPYC).", "PBEsol single points on r²SCAN's structures, in the DFT code (14 atoms): 115 s on 16 vCPUs (Intel Xeon 6975P-C).", "LDA search for the perfect crystal's volume, in the DFT code (2 atoms): 4 s on 8 vCPUs (AMD EPYC).", "LDA single points on r²SCAN's structures, in the DFT code (14 atoms): 90 s on 16 vCPUs (Intel Xeon)."]}